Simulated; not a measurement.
{"material": "Cmcm YSi(010) on Cm B₄C(010)", "family": "metals on semiconductors and insulators", "design": {"substrate": "B4C", "film": "YSi", "fit": 1}, "method": "One abrupt interface between two stoichiometric slabs in vacuum, at 0 K, with the film strained to the substrate. Indices are on the axes of each space group's standard setting. Each crystal was relaxed beforehand in r²SCAN+rVV10 in VASP. The learned potential PET-MAD ranked its faces and endings, and with D3 chose the arrangement, and but for magnetic metals and some other magnets set the film's thinning and inner displacements and each slab's far face, which DFT holds as they are. r²SCAN+rVV10 in our DFT code (PAW, 480 eV, dipole correction) relaxed up to 6 Å on each side of the interface, and the same atoms of each slab alone, for up to three pairs of endings. The values are those of the pair with the highest work of separation less the cost of its two cuts, which is the potential's less what the bare slabs gain in DFT. That pair's bare substrate is then looked up in a table, made once beforehand, of the slabs that this library's calculations relaxed for the same cut of that face. The lowest in the same cell and on the same k-mesh is taken, unless one on another mesh, or in a smaller cell that tiles this one, is clearly lower. Any with more paired anions is passed over. The table's slab is run as it stands, in this cell and on this k-mesh, and here it's 0.28 J/m² lower than the search's own. So the work of separation, the substrate's bare levels and the dipole are that slab's. The bare film is the search's own, and may not be its lowest. The field that carries the joined cell's band edges to the interface is still fitted with the search's own slab. Band edges are those of the unstrained bulk crystals in HSE06, plus any spin–orbit shift, lined up by the atoms' potentials in each slab's middle, and followed to the interface along any field there.", "check_against_measurements": {"summary": "The barriers were compared with published measurements on 249 pairs, whatever face was measured and with a pair's two barriers related by its measured gap, and were 0.45 eV off for electrons and 0.53 for holes (root mean square), with the largest misses on wide gaps. Their differences between two substrates under one metal beat predicting none, though for electrons only narrowly without the gaps of over 5 eV, but those between two metals on one substrate didn't: they were 0.44 eV off against 0.38, though 70% of those measured at 0.2 eV or more had the right sign. The works were compared with those of 62 pairs, mostly from liquid drops on ceramics or glass and then raised by 28% (the median by which the solid metals' calculated surface energies exceed their liquids' measured surface tensions), and were 0.76 J/m² too high on average, most of all on nitrides, SiC and diamond, and their differences were worse than predicting none (1.04 against 0.54 J/m²). The dipole is unchecked. Where two metals' barriers were calculated to differ by 0.65 eV or more, the measured difference was typically a third of that, so a ranking of metals is the calculation's, and may not hold in real contacts. The 25 electron barriers that were calculated at 0.6 eV or less, with 1.5 eV or more for holes, were 0.5 eV too low on average. About a fifth of the library was added after this comparison: most of its magnets, ordered alloys and semimetals, every crystal of over 24 atoms, and those with Pr, Nd or a noble gas. Eleven electron barriers with those metals, seven of them Cr's, were then 0.77 eV off, or 0.43 without Cr on BN, which was 2.2 eV too low. Three more were stopped unfinished.", "properties": {"electron barrier": {"bar": "missed, with an error in a change of substrate of 0.63 eV, against a bar of 0.40 and 1.31 for predicting no change", "least_change_taken_as_resolved": "0.65 eV"}, "hole barrier": {"bar": "missed, with an error in a change of substrate of 0.80 eV, against a bar of 0.40 and 1.71 for predicting no change", "least_change_taken_as_resolved": "0.8 eV"}}, "failed": {"a barrier's change between two metals on one substrate": "an error of 0.44 eV, against a bar of 0.40 and 0.38 for predicting no change", "work of separation": "an error in a change of 1.04 J/m², against a bar of 0.45 and 0.54 for predicting no change"}}, "known_limit": "Against measurements of liquid metals on crystals with a gap, this method's works of separation did worse than predicting no change. They are those of ideal, clean faces, and can be many times the measured ones, above all on diamond, SiC and nitrides.", "warnings": ["B₄C is a small ordered cell, which stands for a crystal whose mixed atoms are usually disordered. Its gap and band edges may differ from a random one's by a few tenths of an eV.", "Real boron carbide's gap is much narrower than any ordered cell's.", "Nothing tests how far the two crystals would react in time, or whether this interface could be grown. Other faces, endings or oxygen contents can give very different values."], "caution": "Some of these results are doubtful; see the notes after them.", "substrate": {"formula": "B4C", "space_group": "Cm", "lattice_lengths_A": [8.747, 5.592, 5.041], "face": "(010)", "cells_in_the_ending": 1, "outer_planes_before_relaxing": "B₂, B₂ at 0.5 Å, B₄C₃ at 1.4 Å, B₂ at 2.3 Å", "on_the_relaxed_bare_face": "each element's outermost atom lies at a depth of 0.0 Å for B and 1.2 Å for C", "hse06_gap_eV": 3.78, "r2scan_rvv10_gap_without_spin_orbit_coupling_eV": 3.19, "spin_orbit_coupling_included": false, "bare_ionisation_energy_eV": 6.37, "bare_electron_affinity_eV": 2.59}, "film": {"formula": "YSi", "space_group": "Cmcm", "lattice_lengths_A": [4.276, 10.526, 3.837], "face": "(010)", "cells_in_the_ending": 1, "outer_planes_before_relaxing": "Y, Si at 0.7 Å, Si at 2.3 Å, Y at 3.0 Å", "on_the_relaxed_bare_face": "each element's outermost atom lies at a depth of 0.0 Å for Y and 0.6 Å for Si", "note": "The lattice lengths are the unstrained crystal's, and the bare levels the strained film's.", "bare_work_function_eV": 2.46}, "fit": "7 cells of YSi(010) on 3 of B₄C(010), with [201] along [102], in 115.9 Å² and 354 atoms; the film is strained by +3.5% and −2.4% in the plane and −0.1% along its normal", "values": {"electron_barrier_eV": 2.07, "hole_barrier_eV": 1.71, "work_of_separation_J_per_m2": 2.43, "shortest_distance_across_A": 2.09, "interface_dipole_eV": -2.21}, "standard_errors": {"electron_barrier_eV": 0.01, "hole_barrier_eV": 0.01, "work_of_separation_J_per_m2": 0.21, "shortest_distance_across_A": 0.07, "interface_dipole_eV": 0.12}, "definitions": {"electron_barrier_eV": "The substrate's conduction edge less the Fermi level.", "hole_barrier_eV": "The Fermi level less the substrate's valence edge.", "work_of_separation_J_per_m2": "The energy to part the interface into two relaxed slabs, with the film still strained.", "shortest_distance_across_A": "The shortest distance between an atom of the substrate and one of the film.", "interface_dipole_eV": "How far joining raises the film's levels against the substrate's, from where a common vacuum level puts them.", "standard_errors": "Rough allowances for tied endings or joined cells, a field in a slab, charge in r²SCAN's bands or a semimetal's gap on the k-mesh. They aren't statistical, and leave out the method's own error."}, "search": ["the learned potential PET-MAD, with D3's dispersion, relaxed 32 placings of 2 pairs of endings, and has a work of separation of 2.98 J/m² for this one, against its own bare slabs", "B₄C ends, before relaxing and in one cell of its face, in B₂, B₂ at 0.5 Å, B₄C₃ at 1.4 Å, B₂ at 2.3 Å", "YSi ends, before relaxing and in one cell of its face, in Y, Si at 0.7 Å, Si at 2.3 Å, Y at 3.0 Å"], "other_endings": ["with B₄C ending in B, B₂ at 0.5 Å, B at 1.0 Å, B₄C₃ at 1.9 Å (the cut goes through a plane of B₂, and leaves it partly filled, with B), the search's own cells rank 0.35 J/m² behind in the same DFT, and that pair was taken no further", "another pair of endings ties with the first, in this ranking or in the potential's alone, so its values could have come first"], "bonding": "shortest distance across 2.09 Å (Si–B, the film's atom first); contacts within 1.17 times their covalent radii and 0.7 Å of both atoms' shortest: Si–B 3.4 per nm² at 2.09–2.20 Å, Y–B 24.1 per nm² at 2.33–3.08 Å, Y–C 6.9 per nm² at 2.46–3.09 Å", "structure": {"cell_A": [[5.872, 7.666, 0.0], [-9.252, 7.666, 0.0], [0.0, 0.0, 44.8]], "symbols": "B B B B B B B B C C C B B B B B B B B B B B B C C C B B B B B B B B B B B B C C C B B B B B B B B B B B B C C C B B B B B B B B B B B B C C C B B B B B B B B B B B B C C C B B B B B B B B B B B B C C C B B B B B B B B B B B B C C C B B B B B B B B B B B B C C C B B B B B B B B B B B B C C C B B B B B B B B B B B B C C C B B B B B B B B B B B B C C C B B B B B B B B B B B B C C C B B B B B B B B B B B B C C C B B B B B B B B B B B B C C C B B B B B B B B B B B B C C C B B B B B B B B B B B B C C C B B B B B B B B B B B B C C C B B B B Y Si Si Y Y Si Si Y Y Si Si Y Y Si Si Y Y Si Si Y Y Si Si Y Y Si Si Y Y Si Si Y Y Si Si Y Y Si Si Y Y Si Si Y Y Si Si Y Y Si Si Y Y Si Si Y Y Si Si Y Y Si Si Y Y Si Si Y Y Si Si Y Y Si Si Y Y Si Si Y Y Si Si Y", "substrate_atoms": 270, "positions_from_the_learned_potential_A": [[-1.21, 12.54, 6.82], [-5.67, 5.7, 6.81], [0.2, 11.83, 7.35], [-7.07, 6.41, 7.36], [-1.31, 11.43, 8.12], [-4.58, 5.27, 8.13], [-5.52, 6.82, 8.11], [-0.91, 9.14, 7.87], [-2.15, 12.97, 8.15], [0.1, 8.23, 8.23], [-1.94, 10.05, 8.23], [-7.11, 6.59, 9.07], [0.25, 11.68, 9.07], [0.87, 8.69, 9.48], [-2.68, 9.57, 9.49], [-5.61, 5.76, 9.56], [-1.25, 12.51, 9.57], [-2.69, 7.86, 10.03], [0.87, 10.39, 10.04], [-4.21, 7.67, 10.93], [-1.67, 9.08, 10.93], [-2.64, 10.59, 10.93], [-3.04, 12.98, 10.98], [-0.03, 9.17, 10.94], [-1.96, 12.05, 10.93], [-4.94, 6.26, 10.92], [0.86, 10.4, 11.83], [-2.68, 7.86, 11.84], [-1.24, 12.52, 12.29], [-5.61, 5.76, 12.3], [-2.67, 9.59, 12.35], [0.87, 8.68, 12.37], [0.26, 11.69, 12.82], [-7.12, 6.57, 12.82], [-1.28, 11.5, 13.72], [-4.61, 5.25, 13.72], [-5.58, 6.77, 13.72], [-0.95, 9.15, 13.72], [-2.13, 13.01, 13.72], [0.14, 8.22, 13.72], [-2.02, 10.1, 13.72], [-7.12, 6.57, 14.62], [0.26, 11.69, 14.63], [0.87, 8.68, 15.08], [-2.67, 9.59, 15.1], [-5.61, 5.76, 15.15], [-1.24, 12.52, 15.16], [-2.68, 7.86, 15.61], [0.86, 10.4, 15.62], [-4.21, 7.66, 16.52], [-1.68, 9.08, 16.52], [-2.64, 10.6, 16.52], [-3.06, 12.99, 16.52], [-0.03, 9.17, 16.52], [-1.97, 12.06, 16.52], [-4.95, 6.27, 16.52], [0.86, 10.4, 17.42], [-2.68, 7.86, 17.43], [-1.24, 12.52, 17.88], [-5.61, 5.76, 17.89], [-2.67, 9.59, 17.94], [0.87, 8.68, 17.96], [0.26, 11.69, 18.41], [-7.12, 6.57, 18.42], [-1.3, 11.5, 19.31], [-4.62, 5.24, 19.31], [-5.59, 6.75, 19.32], [-0.95, 9.15, 19.28], [-2.14, 12.99, 19.31], [0.14, 8.22, 19.31], [-2.02, 10.1, 19.32], [-7.13, 6.55, 20.23], [0.23, 11.69, 20.18], [0.87, 8.67, 20.65], [-2.72, 9.58, 20.67], [-5.64, 5.73, 20.75], [-1.26, 12.49, 20.76], [-2.72, 7.82, 21.1], [0.84, 10.42, 21.1], [-4.23, 7.56, 22.05], [-1.68, 9.01, 22.03], [-2.66, 10.57, 22.12], [-3.02, 12.97, 22.25], [-0.06, 9.17, 22.02], [-2.0, 11.99, 22.06], [-4.9, 6.19, 22.05], [0.76, 10.44, 22.85], [-2.68, 7.76, 22.83], [-2.61, 9.37, 23.47], [0.85, 8.83, 23.39], [3.0, 4.87, 6.82], [-4.84, 13.37, 6.81], [-4.84, 11.83, 7.35], [3.01, 6.41, 7.36], [-6.36, 11.43, 8.12], [-3.75, 12.94, 8.13], [4.56, 6.82, 8.11], [-5.95, 9.14, 7.87], [2.06, 5.3, 8.15], [-4.94, 8.23, 8.23], [-6.98, 10.05, 8.23], [2.97, 6.59, 9.07], [-4.79, 11.68, 9.07], [-4.17, 8.69, 9.48], [-7.72, 9.57, 9.49], [-4.78, 13.43, 9.56], [2.96, 4.85, 9.57], [-7.73, 7.86, 10.03], [-4.17, 10.39, 10.04], [-0.0, 0.01, 10.93], [-6.71, 9.08, 10.93], [1.57, 2.93, 10.93], [1.17, 5.32, 10.98], [-5.07, 9.17, 10.94], [2.25, 4.38, 10.93], [-4.11, 13.93, 10.92], [-4.18, 10.4, 11.83], [-7.72, 7.86, 11.84], [2.97, 4.85, 12.29], [-4.78, 13.42, 12.3], [-7.72, 9.59, 12.35], [-4.17, 8.68, 12.37], [-4.79, 11.69, 12.82], [2.97, 6.57, 12.82], [-6.32, 11.5, 13.72], [-3.78, 12.92, 13.72], [4.5, 6.77, 13.72], [-5.99, 9.15, 13.72], [2.08, 5.34, 13.72], [-4.9, 8.22, 13.72], [-7.06, 10.1, 13.72], [2.97, 6.57, 14.62], [-4.79, 11.69, 14.63], [-4.17, 8.68, 15.08], [-7.72, 9.59, 15.1], [-4.78, 13.42, 15.15], [2.97, 4.85, 15.16], [-7.72, 7.86, 15.61], [-4.18, 10.4, 15.62], [-3.38, 15.33, 16.52], [-6.72, 9.08, 16.52], [1.57, 2.94, 16.52], [1.15, 5.32, 16.52], [-5.07, 9.17, 16.52], [2.24, 4.39, 16.52], [-4.12, 13.93, 16.52], [-4.18, 10.4, 17.42], [-7.72, 7.86, 17.43], [2.97, 4.85, 17.88], [-4.78, 13.42, 17.89], [-7.72, 9.59, 17.94], [-4.17, 8.68, 17.96], [-4.79, 11.69, 18.41], [2.97, 6.57, 18.42], [2.94, 3.85, 19.32], [-3.78, 12.91, 19.32], [4.52, 6.76, 19.32], [-5.98, 9.15, 19.25], [2.09, 5.34, 19.31], [-4.91, 8.21, 19.3], [-7.04, 10.1, 19.32], [2.99, 6.57, 20.22], [-4.79, 11.69, 20.25], [-4.21, 8.67, 20.65], [-7.7, 9.59, 20.67], [-4.76, 13.42, 20.77], [3.0, 4.87, 20.77], [-7.72, 7.86, 21.24], [-4.22, 10.38, 21.27], [-3.38, 15.32, 22.13], [-6.72, 9.08, 22.13], [1.58, 3.02, 22.06], [1.18, 5.38, 22.11], [-5.09, 9.13, 22.11], [2.22, 4.43, 22.04], [-4.06, 13.93, 22.12], [-4.14, 10.23, 23.09], [-7.77, 7.97, 23.07], [1.45, 2.01, 23.46], [-4.06, 8.53, 23.45], [-2.04, 4.87, 6.82], [-0.63, 5.7, 6.81], [-0.63, 4.17, 7.35], [-2.03, 6.41, 7.36], [-2.15, 3.76, 8.12], [0.46, 5.27, 8.13], [-0.48, 6.82, 8.11], [-1.74, 1.48, 7.87], [-2.98, 5.3, 8.15], [5.14, 8.23, 8.23], [-2.77, 2.39, 8.23], [-2.07, 6.59, 9.07], [-0.58, 4.01, 9.07], [0.04, 1.02, 9.48], [2.36, 9.57, 9.49], [-0.56, 5.76, 9.56], [-2.08, 4.85, 9.57], [2.35, 7.86, 10.03], [0.04, 2.72, 10.04], [0.83, 7.67, 10.93], [3.37, 9.08, 10.93], [-3.47, 2.93, 10.93], [-3.87, 5.32, 10.98], [-0.86, 1.5, 10.94], [-2.79, 4.38, 10.93], [0.1, 6.26, 10.92], [0.03, 2.73, 11.83], [2.36, 7.86, 11.84], [-2.07, 4.85, 12.29], [-0.57, 5.76, 12.3], [2.37, 9.59, 12.35], [0.04, 1.02, 12.37], [-0.58, 4.02, 12.82], [-2.08, 6.57, 12.82], [-2.11, 3.83, 13.72], [0.43, 5.25, 13.72], [-0.54, 6.77, 13.72], [-1.78, 1.49, 13.72], [-2.96, 5.34, 13.72], [5.18, 8.22, 13.72], [-2.85, 2.44, 13.72], [-2.08, 6.57, 14.62], [-0.58, 4.02, 14.63], [0.04, 1.02, 15.08], [2.37, 9.59, 15.1], [-0.57, 5.76, 15.15], [-2.07, 4.85, 15.16], [2.36, 7.86, 15.61], [0.03, 2.73, 15.62], [0.83, 7.66, 16.52], [3.36, 9.08, 16.52], [-3.47, 2.94, 16.52], [-3.89, 5.32, 16.52], [-0.86, 1.51, 16.52], [-2.8, 4.39, 16.52], [0.09, 6.27, 16.52], [0.03, 2.73, 17.42], [2.36, 7.86, 17.43], [-2.07, 4.85, 17.88], [-0.57, 5.76, 17.89], [2.37, 9.59, 17.94], [0.04, 1.02, 17.96], [-0.58, 4.02, 18.41], [-2.08, 6.57, 18.42], [-2.11, 3.84, 19.32], [0.44, 5.27, 19.32], [-0.53, 6.76, 19.32], [-1.75, 1.48, 19.26], [-2.97, 5.31, 19.31], [5.2, 8.21, 19.32], [-2.82, 2.42, 19.32], [-2.09, 6.54, 20.18], [-0.56, 4.05, 20.2], [0.04, 1.02, 20.66], [2.35, 9.59, 20.66], [-0.58, 5.77, 20.77], [-2.04, 4.84, 20.78], [2.38, 7.85, 21.22], [0.04, 2.76, 21.12], [0.85, 7.64, 22.1], [3.34, 9.11, 22.08], [-3.51, 2.99, 22.05], [-3.84, 5.26, 22.07], [-0.9, 1.58, 22.06], [-2.77, 4.35, 22.1], [0.1, 6.29, 22.14], [0.06, 2.8, 22.84], [2.33, 7.97, 23.07], [2.2, 9.64, 23.41], [-0.01, 1.18, 23.44], [0.69, 6.3, 37.99], [3.51, 5.75, 37.41], [2.6, 7.39, 35.82], [-3.83, 14.51, 35.12], [2.6, 7.39, 32.83], [1.59, 4.65, 32.16], [4.52, 8.48, 30.55], [3.51, 5.74, 29.88], [0.71, 6.3, 27.56], [3.5, 5.7, 26.82], [2.5, 7.32, 25.28], [-3.99, 14.33, 24.49], [-1.12, 9.58, 37.99], [1.7, 9.04, 37.41], [0.8, 10.68, 35.82], [-2.25, 2.46, 35.12], [0.8, 10.67, 32.83], [-0.22, 7.94, 32.16], [-3.15, 4.1, 30.55], [1.7, 9.03, 29.88], [-1.01, 9.65, 27.5], [1.74, 8.96, 26.91], [0.98, 10.41, 25.01], [-1.85, 2.99, 24.36], [-3.15, 4.11, 37.99], [-0.33, 3.56, 37.41], [-1.23, 5.2, 35.82], [1.59, 4.65, 35.12], [-1.23, 5.2, 32.83], [-2.25, 2.46, 32.16], [0.69, 6.29, 30.55], [-0.33, 3.55, 29.88], [-3.21, 4.06, 27.56], [-0.32, 3.49, 27.01], [-1.27, 5.2, 25.73], [1.51, 4.47, 24.47], [-2.92, 12.87, 37.99], [-0.1, 12.32, 37.41], [-6.88, 6.3, 35.82], [-4.06, 5.75, 35.12], [-6.88, 6.29, 32.83], [-2.02, 11.22, 32.16], [-4.96, 7.39, 30.55], [-0.1, 12.32, 29.88], [-2.9, 12.85, 27.5], [-0.08, 12.38, 26.91], [-6.94, 6.44, 25.23], [-4.04, 6.0, 24.45], [-4.96, 7.39, 37.99], [-2.14, 6.84, 37.41], [-3.04, 8.49, 35.82], [-0.22, 7.94, 35.12], [-3.04, 8.48, 32.83], [-4.05, 5.75, 32.16], [-1.12, 9.58, 30.55], [-2.14, 6.84, 29.88], [-5.0, 7.36, 27.63], [-2.16, 6.93, 27.02], [-3.06, 8.62, 25.43], [-0.71, 7.4, 24.3], [4.52, 8.49, 37.99], [-7.78, 7.94, 37.41], [0.57, 1.91, 35.82], [-5.86, 9.03, 35.12], [0.57, 1.91, 32.83], [-3.83, 14.51, 32.16], [-6.76, 10.67, 30.55], [-7.78, 7.94, 29.88], [4.46, 8.42, 27.56], [-7.81, 7.93, 26.94], [0.55, 1.84, 25.44], [-5.92, 9.04, 24.86], [-6.76, 10.68, 37.99], [-3.94, 10.13, 37.41], [-4.84, 11.77, 35.82], [-2.02, 11.22, 35.12], [-4.84, 11.77, 32.83], [-5.86, 9.03, 32.16], [-2.92, 12.86, 30.55], [-3.94, 10.13, 29.88], [-6.72, 10.72, 27.64], [-3.93, 10.17, 26.94], [-4.75, 11.6, 25.13], [-1.62, 11.46, 24.36]], "relaxed_positions_A": [[-1.21, 12.54, 6.82], [-5.67, 5.7, 6.81], [0.2, 11.83, 7.35], [-7.07, 6.41, 7.36], [-1.31, 11.43, 8.12], [-4.58, 5.27, 8.13], [-5.52, 6.82, 8.11], [-0.91, 9.14, 7.87], [-2.15, 12.97, 8.15], [0.1, 8.23, 8.23], [-1.94, 10.05, 8.23], [-7.11, 6.59, 9.07], [0.25, 11.68, 9.07], [0.87, 8.69, 9.48], [-2.68, 9.57, 9.49], [-5.61, 5.76, 9.56], [-1.25, 12.51, 9.57], [-2.69, 7.86, 10.03], [0.87, 10.39, 10.04], [-4.21, 7.67, 10.93], [-1.67, 9.08, 10.93], [-2.64, 10.59, 10.93], [-3.04, 12.98, 10.98], [-0.03, 9.17, 10.94], [-1.96, 12.05, 10.93], [-4.94, 6.26, 10.92], [0.86, 10.4, 11.83], [-2.68, 7.86, 11.84], [-1.24, 12.52, 12.29], [-5.61, 5.76, 12.3], [-2.67, 9.59, 12.35], [0.87, 8.68, 12.37], [0.26, 11.69, 12.82], [-7.12, 6.57, 12.82], [-1.28, 11.5, 13.72], [-4.61, 5.25, 13.72], [-5.58, 6.77, 13.72], [-0.95, 9.15, 13.72], [-2.13, 13.01, 13.72], [0.14, 8.22, 13.72], [-2.02, 10.1, 13.72], [-7.12, 6.57, 14.62], [0.26, 11.69, 14.63], [0.87, 8.68, 15.08], [-2.67, 9.59, 15.1], [-5.61, 5.76, 15.15], [-1.24, 12.52, 15.16], [-2.68, 7.86, 15.61], [0.86, 10.4, 15.62], [-4.21, 7.66, 16.52], [-1.68, 9.08, 16.52], [-2.64, 10.6, 16.52], [-3.06, 12.99, 16.52], [-0.03, 9.17, 16.52], [-1.97, 12.06, 16.52], [-4.95, 6.27, 16.52], [0.86, 10.4, 17.42], [-2.68, 7.86, 17.43], [-1.24, 12.52, 17.88], [-5.61, 5.76, 17.89], [-2.67, 9.59, 17.94], [0.87, 8.68, 17.96], [0.26, 11.69, 18.41], [-7.12, 6.57, 18.42], [-1.29, 11.51, 19.31], [-4.62, 5.25, 19.31], [-5.59, 6.76, 19.33], [-0.96, 9.15, 19.3], [-2.14, 13.0, 19.31], [0.13, 8.22, 19.31], [-2.03, 10.1, 19.33], [-7.13, 6.55, 20.24], [0.23, 11.69, 20.18], [0.86, 8.67, 20.66], [-2.7, 9.58, 20.69], [-5.63, 5.73, 20.76], [-1.26, 12.49, 20.79], [-2.7, 7.82, 21.12], [0.82, 10.42, 21.13], [-4.23, 7.53, 22.02], [-1.68, 9.01, 22.06], [-2.66, 10.57, 22.17], [-3.04, 12.96, 22.26], [-0.05, 9.17, 22.01], [-1.99, 11.99, 22.11], [-4.95, 6.17, 22.11], [0.75, 10.44, 22.89], [-2.68, 7.74, 22.86], [-2.65, 9.35, 23.53], [0.84, 8.8, 23.39], [3.0, 4.87, 6.82], [-4.84, 13.37, 6.81], [-4.84, 11.83, 7.35], [3.01, 6.41, 7.36], [-6.36, 11.43, 8.12], [-3.75, 12.94, 8.13], [4.56, 6.82, 8.11], [-5.95, 9.14, 7.87], [2.06, 5.3, 8.15], [-4.94, 8.23, 8.23], [-6.98, 10.05, 8.23], [2.97, 6.59, 9.07], [-4.79, 11.68, 9.07], [-4.17, 8.69, 9.48], [-7.72, 9.57, 9.49], [-4.78, 13.43, 9.56], [2.96, 4.85, 9.57], [-7.73, 7.86, 10.03], [-4.17, 10.39, 10.04], [-0.0, 0.01, 10.93], [-6.71, 9.08, 10.93], [1.57, 2.93, 10.93], [1.17, 5.32, 10.98], [-5.07, 9.17, 10.94], [2.25, 4.38, 10.93], [-4.11, 13.93, 10.92], [-4.18, 10.4, 11.83], [-7.72, 7.86, 11.84], [2.97, 4.85, 12.29], [-4.78, 13.42, 12.3], [-7.72, 9.59, 12.35], [-4.17, 8.68, 12.37], [-4.79, 11.69, 12.82], [2.97, 6.57, 12.82], [-6.32, 11.5, 13.72], [-3.78, 12.92, 13.72], [4.5, 6.77, 13.72], [-5.99, 9.15, 13.72], [2.08, 5.34, 13.72], [-4.9, 8.22, 13.72], [-7.06, 10.1, 13.72], [2.97, 6.57, 14.62], [-4.79, 11.69, 14.63], [-4.17, 8.68, 15.08], [-7.72, 9.59, 15.1], [-4.78, 13.42, 15.15], [2.97, 4.85, 15.16], [-7.72, 7.86, 15.61], [-4.18, 10.4, 15.62], [-3.38, 15.33, 16.52], [-6.72, 9.08, 16.52], [1.57, 2.94, 16.52], [1.15, 5.32, 16.52], [-5.07, 9.17, 16.52], [2.24, 4.39, 16.52], [-4.12, 13.93, 16.52], [-4.18, 10.4, 17.42], [-7.72, 7.86, 17.43], [2.97, 4.85, 17.88], [-4.78, 13.42, 17.89], [-7.72, 9.59, 17.94], [-4.17, 8.68, 17.96], [-4.79, 11.69, 18.41], [2.97, 6.57, 18.42], [2.93, 3.85, 19.33], [-3.78, 12.91, 19.33], [4.51, 6.76, 19.33], [-6.01, 9.16, 19.28], [2.08, 5.35, 19.31], [-4.92, 8.22, 19.3], [-7.06, 10.11, 19.33], [2.99, 6.57, 20.23], [-4.8, 11.69, 20.26], [-4.2, 8.65, 20.64], [-7.7, 9.6, 20.7], [-4.76, 13.42, 20.79], [2.98, 4.87, 20.79], [-7.72, 7.86, 21.24], [-4.23, 10.38, 21.28], [-3.41, 15.32, 22.11], [-6.72, 9.08, 22.13], [1.58, 3.01, 22.12], [1.13, 5.36, 22.13], [-5.07, 9.09, 22.09], [2.2, 4.44, 22.08], [-4.08, 13.92, 22.15], [-4.17, 10.19, 23.1], [-7.8, 7.99, 23.05], [1.43, 1.97, 23.54], [-4.13, 8.5, 23.42], [-2.04, 4.87, 6.82], [-0.63, 5.7, 6.81], [-0.63, 4.17, 7.35], [-2.03, 6.41, 7.36], [-2.15, 3.76, 8.12], [0.46, 5.27, 8.13], [-0.48, 6.82, 8.11], [-1.74, 1.48, 7.87], [-2.98, 5.3, 8.15], [5.14, 8.23, 8.23], [-2.77, 2.39, 8.23], [-2.07, 6.59, 9.07], [-0.58, 4.01, 9.07], [0.04, 1.02, 9.48], [2.36, 9.57, 9.49], [-0.56, 5.76, 9.56], [-2.08, 4.85, 9.57], [2.35, 7.86, 10.03], [0.04, 2.72, 10.04], [0.83, 7.67, 10.93], [3.37, 9.08, 10.93], [-3.47, 2.93, 10.93], [-3.87, 5.32, 10.98], [-0.86, 1.5, 10.94], [-2.79, 4.38, 10.93], [0.1, 6.26, 10.92], [0.03, 2.73, 11.83], [2.36, 7.86, 11.84], [-2.07, 4.85, 12.29], [-0.57, 5.76, 12.3], [2.37, 9.59, 12.35], [0.04, 1.02, 12.37], [-0.58, 4.02, 12.82], [-2.08, 6.57, 12.82], [-2.11, 3.83, 13.72], [0.43, 5.25, 13.72], [-0.54, 6.77, 13.72], [-1.78, 1.49, 13.72], [-2.96, 5.34, 13.72], [5.18, 8.22, 13.72], [-2.85, 2.44, 13.72], [-2.08, 6.57, 14.62], [-0.58, 4.02, 14.63], [0.04, 1.02, 15.08], [2.37, 9.59, 15.1], [-0.57, 5.76, 15.15], [-2.07, 4.85, 15.16], [2.36, 7.86, 15.61], [0.03, 2.73, 15.62], [0.83, 7.66, 16.52], [3.36, 9.08, 16.52], [-3.47, 2.94, 16.52], [-3.89, 5.32, 16.52], [-0.86, 1.51, 16.52], [-2.8, 4.39, 16.52], [0.09, 6.27, 16.52], [0.03, 2.73, 17.42], [2.36, 7.86, 17.43], [-2.07, 4.85, 17.88], [-0.57, 5.76, 17.89], [2.37, 9.59, 17.94], [0.04, 1.02, 17.96], [-0.58, 4.02, 18.41], [-2.08, 6.57, 18.42], [-2.11, 3.84, 19.33], [0.43, 5.26, 19.32], [-0.54, 6.76, 19.32], [-1.78, 1.48, 19.29], [-2.96, 5.33, 19.3], [5.19, 8.22, 19.31], [-2.84, 2.43, 19.32], [-2.08, 6.54, 20.18], [-0.57, 4.04, 20.21], [0.03, 1.02, 20.65], [2.35, 9.61, 20.68], [-0.57, 5.77, 20.77], [-2.05, 4.84, 20.8], [2.4, 7.85, 21.23], [0.02, 2.76, 21.17], [0.87, 7.62, 22.09], [3.35, 9.14, 22.09], [-3.51, 3.02, 22.08], [-3.89, 5.25, 22.06], [-0.88, 1.57, 22.02], [-2.78, 4.38, 22.1], [0.07, 6.3, 22.13], [0.01, 2.78, 22.91], [2.35, 7.99, 23.08], [2.22, 9.66, 23.44], [-0.09, 1.16, 23.43], [0.89, 6.3, 38.12], [3.71, 5.75, 37.54], [2.81, 7.39, 35.96], [-3.62, 14.51, 35.26], [2.81, 7.39, 32.97], [1.79, 4.65, 32.29], [4.73, 8.49, 30.69], [3.71, 5.75, 30.01], [0.91, 6.29, 27.64], [3.71, 5.69, 26.9], [2.65, 7.3, 25.33], [-3.74, 14.35, 24.58], [-0.91, 9.59, 38.12], [1.91, 9.04, 37.54], [1.0, 10.68, 35.96], [-2.05, 2.46, 35.26], [1.0, 10.68, 32.97], [-0.01, 7.94, 32.29], [-2.95, 4.11, 30.69], [1.91, 9.04, 30.01], [-0.82, 9.61, 27.63], [2.0, 9.01, 26.99], [0.91, 10.07, 25.05], [-1.78, 2.58, 24.7], [-2.95, 4.11, 38.12], [-0.13, 3.56, 37.54], [-1.03, 5.2, 35.96], [1.79, 4.66, 35.26], [-1.03, 5.2, 32.97], [-2.05, 2.46, 32.29], [0.89, 6.3, 30.69], [-0.13, 3.56, 30.01], [-2.98, 4.11, 27.75], [-0.13, 3.54, 27.22], [-1.12, 5.07, 25.74], [1.68, 4.43, 24.52], [-2.72, 12.87, 38.12], [0.1, 12.33, 37.54], [-6.67, 6.3, 35.96], [-3.85, 5.75, 35.26], [-6.67, 6.3, 32.97], [-1.82, 11.23, 32.29], [-4.75, 7.39, 30.69], [0.1, 12.32, 30.01], [-2.71, 12.84, 27.65], [0.14, 12.33, 27.04], [-6.73, 6.32, 25.6], [-3.97, 6.03, 24.43], [-4.75, 7.4, 38.12], [-1.93, 6.85, 37.54], [-2.84, 8.49, 35.96], [-0.01, 7.94, 35.26], [-2.83, 8.49, 32.97], [-3.85, 5.75, 32.29], [-0.91, 9.58, 30.69], [-1.93, 6.84, 30.01], [-4.77, 7.37, 27.73], [-1.92, 6.87, 27.11], [-2.8, 8.67, 25.59], [-0.66, 7.26, 24.29], [4.73, 8.49, 38.12], [-7.57, 7.94, 37.54], [0.77, 1.92, 35.96], [-5.66, 9.04, 35.26], [0.78, 1.92, 32.97], [-3.62, 14.51, 32.29], [-6.56, 10.68, 30.69], [-7.58, 7.94, 30.01], [4.69, 8.4, 27.71], [-7.59, 7.92, 27.18], [0.79, 1.91, 25.74], [-5.85, 8.98, 24.98], [-6.56, 10.68, 38.12], [-3.74, 10.13, 37.54], [-4.64, 11.78, 35.96], [-1.82, 11.23, 35.26], [-4.64, 11.77, 32.97], [-5.66, 9.04, 32.29], [-2.72, 12.87, 30.69], [-3.74, 10.13, 30.01], [-6.54, 10.72, 27.75], [-3.75, 10.17, 27.08], [-4.63, 11.6, 25.27], [-1.49, 11.43, 24.45]], "largest_force_eV_per_A": 0.036}, "notes_on_the_results": {"warnings": ["Alone, the slab of B₄C has states deep in its gap, as a face that isn't fully reconstructed does. Its bare levels, the dipole and the work may therefore be far from a real surface's, and so may the line-up where the crystals hardly bond.", "Alone, the slab of B₄C has rearranged, moving an atom of B by 2.1 Å. Its bare levels are that slab's, and the work is measured against it.", "The method joins the film to the table's slab again only where under 0.5 J/m² of work is left, so this joined cell is the search's own, and may not be the lowest. A lower one would have a higher work, and could have another line-up and dipole.", "The comparison with measurements had each search's own bare slabs and joined cell, so it doesn't test a work that is found this way."]}, "run_times": ["structure search with the learned potential PET-MAD and D3 (354 atoms): 1,716 s on 16 vCPUs (AMD EPYC).", "r²SCAN+rVV10 potentials and edges of a bulk crystal in our DFT code (15 atoms): 5 s on 16 vCPUs (AMD EPYC).", "HSE06 band edges of a bulk crystal in our DFT code (15 atoms): 6 s on 16 vCPUs (AMD EPYC).", "r²SCAN+rVV10 relaxation of a slab in our DFT code, 3 runs (270 to 354 atoms): 467 to 2,181 s each on 16 vCPUs (Intel Xeon).", "r²SCAN+rVV10 single point of a slab in our DFT code, 2 runs (354 atoms): 298 to 311 s each on 60 vCPUs (AMD EPYC).", "r²SCAN+rVV10 single point of a slab in our DFT code, 2 runs (270 atoms): 234 to 262 s each on 16 vCPUs (Intel Xeon).", "r²SCAN+rVV10 relaxation of a slab in our DFT code, 4 runs (84 to 354 atoms): 232 to 6,816 s each on 16 vCPUs (Intel Xeon).", "r²SCAN+rVV10 single point of a slab in our DFT code (84 atoms): 302 s on 16 vCPUs (Intel Xeon).", "r²SCAN+rVV10 single point of the table's slab in our DFT code (270 atoms): 288 s on 16 vCPUs (AMD EPYC).", "HSE06 band edges of B₄C, at listed points and over the zone, in our DFT code (15 atoms): 14 s on 16 vCPUs (AMD EPYC)."]}